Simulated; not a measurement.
{"formula": "KLi2VS4", "space_group": "Ama2", "property": "effective masses", "method": {"name": "r²SCAN+rVV10 without spin–orbit coupling or phonons, as the bare bands' conductivity masses, averaged over each edge's carriers at 300 K", "program": "The DFT code and BoltzTraP2 26.3.1"}, "notes": ["A carrier's mass is the harmonic mean over directions.", "The distance to the next band is the least at one k-point, among the states within 0.1 eV of the edge.", "Coordinates of k are in the reciprocal axes of the conventional cell.", "The remaining notes are on the crystal's structure and ground state.", "The gap in r²SCAN+rVV10 is typically 20 to 30% too narrow, by our tests."], "caution": "Some of these results are doubtful; see the notes after them.", "structure": {"cell": {"a": 7.279, "b": 18.375, "c": 5.731}, "sites": [["K", "4b", 0.25, 0.1875, 0], ["Li", "4a", 0, 0, 0.2988], ["Li", "4b", 0.25, 0.3908, 0.233], ["V", "4b", 0.25, 0.3793, 0.7329], ["S", "4b", 0.25, 0.2896, 0.5009], ["S", "4b", 0.25, 0.4796, 0.5341], ["S", "8c", 0.0099, 0.3776, 0.9513]], "relaxed_in": "r²SCAN+rVV10", "starting_structure": "a guess, made by putting other elements into another crystal's structure, and relaxing or resizing it with learned potentials"}, "values": {"electron_mass_mₑ": 3.1, "electron_masses_by_direction_mₑ": {"along c": 1.9, "along a": 2.9, "along b": 10}, "electron_density_of_states_mass_mₑ": 4.8, "effective_density_of_conduction_states_at_300_K_per_cm3": 2.6e+20, "conduction_bottom_at": "zone-boundary point k = (0, 1, 0)", "distance_to_the_next_conduction_band_eV": 0.0, "hole_mass_mₑ": 1.4, "hole_masses_by_direction_mₑ": {"along b": 1.2, "along a": 1.3, "along c": 1.8}, "hole_density_of_states_mass_mₑ": 1.3, "effective_density_of_valence_states_at_300_K_per_cm3": 3.8e+19, "valence_top_at": "zone-boundary point k = (0, 1, 0)", "distance_to_the_next_valence_band_eV": 0.55}, "ground_state": {"method": "r²SCAN+rVV10", "program": "dft", "energy_above_hull_meV_per_atom": 19, "magnetic_order": "none"}, "notes_on_the_results": {"on_the_method": {"known_error": "We have no test on bands as narrow as its electrons', whose masses depend strongly on the functional, and whose real carriers often hop as small polarons, while in our tests the holes' masses of nine semiconductors were 13% off HSE06's."}}, "run_times": {"this_property": ["r²SCAN+rVV10 single point with band energies, 5 runs (16 atoms, 24 k-points): from 10 s (bands at 34 k-points) to 47 s (bands at 320 k-points) on 16 vCPUs (Intel Xeon), summing to 2.1 min.", "BoltzTraP2, band interpolation and Boltzmann transport (16 atoms, 6 bands, 228 irreducible k-points): 5 s on 4 vCPUs (AMD EPYC).", "Together these used 34 vCPU-minutes."]}}